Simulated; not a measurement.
{"material": "amorphous Al₄₈Si₄₅Y₇ oxide", "family": "silicate, aluminate and oxynitride glasses", "design": {"Al": 48, "Mg": 0, "Sr": 0, "La": 0, "Y": 7, "Sc": 0, "Ta": 0, "Ti": 0, "nitrogen": 0}, "nominal_atomic_percent": {"Al": 17.61, "Si": 16.51, "Y": 2.57, "O": 63.3}, "method": "One small cell of this glass, which a learned potential quenched from the melt. r²SCAN in the DFT code relaxed the atoms without spin, in a cell whose volume the potential had set, and HSE06 was run on the result. A gap lies between a cell's highest filled and lowest empty levels at Γ, so tail and defect states count. The formation energy is from the elements' crystals and O₂ and N₂ molecules, with no correction. The quench is many orders of magnitude faster than any real melt's, and the glass has no hydrogen or pores, so a deposited film may be denser or lighter. This composition may crystallise or unmix when it is really melted.", "check_against_measurements": "None of these values has been checked against measurements.", "atoms_in_the_cell": {"Al": 14, "O": 50, "Si": 13, "Y": 2}, "shows_crystalline_order": false, "formation_energy_ev_per_atom": -3.053, "r2scan_gap_ev": 4.644, "hse06_gap_ev": 5.767, "relaxation": {"converged": true, "steps": 7, "energy_change_ev": -0.065, "largest_force_left_ev_per_angstrom": 0.012}, "structure_from_the_learned_potential": {"cubic_cell_side_angstrom": 10.202, "positions_angstrom": {"Al": [[0.911, 8.201, 3.575], [9.301, 9.977, 5.223], [6.255, 9.004, 4.679], [4.906, 0.62, 7.05], [6.688, 3.092, 5.323], [7.759, 3.51, 2.323], [9.907, 1.741, 8.039], [3.21, 2.06, 2.242], [3.502, 0.036, 4.064], [6.667, 8.904, 9.543], [7.534, 0.627, 7.093], [3.339, 8.418, 0.04], [9.775, 7.081, 6.197], [5.444, 9.819, 1.65]], "O": [[4.057, 6.316, 6.257], [2.911, 7.578, 8.741], [6.026, 2.699, 9.62], [9.441, 6.38, 0.699], [10.132, 0.736, 4.05], [0.675, 3.17, 4.91], [4.729, 9.87, 5.35], [7.552, 9.888, 5.455], [0.812, 5.786, 8.877], [9.345, 0.584, 6.8], [6.44, 0.336, 0.345], [2.539, 1.488, 4.126], [8.467, 7.338, 7.308], [0.057, 8.482, 2.082], [4.02, 0.4, 2.395], [1.789, 4.838, 1.857], [3.492, 2.447, 0.58], [10.147, 3.338, 7.449], [6.52, 7.111, 9.085], [0.012, 3.869, 0.228], [1.215, 1.213, 8.659], [8.257, 8.703, 0.144], [8.194, 1.455, 8.762], [6.641, 2.931, 3.572], [3.286, 10.087, 7.413], [6.423, 4.731, 1.998], [8.353, 5.165, 8.886], [2.299, 9.038, 4.36], [8.32, 3.333, 5.655], [1.835, 6.705, 3.593], [9.882, 8.314, 4.904], [9.923, 5.448, 5.757], [6.53, 5.488, 7.022], [3.925, 1.93, 8.379], [3.047, 7.109, 1.184], [3.002, 10.086, 10.042], [4.352, 4.604, 9.544], [6.175, 1.806, 6.462], [1.014, 7.658, 7.083], [6.209, 9.166, 2.997], [6.173, 7.329, 5.123], [9.375, 4.075, 2.668], [5.64, 4.647, 4.855], [8.005, 2.322, 1.107], [4.268, 5.623, 2.732], [4.161, 3.18, 3.11], [6.239, 9.865, 7.964], [0.584, 8.289, 9.712], [1.226, 2.433, 2.341], [5.115, 8.48, 0.423]], "Si": [[5.555, 6.036, 5.822], [7.21, 1.723, 10.084], [4.422, 3.011, 9.615], [7.5, 6.298, 8.051], [0.98, 1.928, 3.964], [0.495, 3.863, 1.794], [9.803, 3.867, 5.963], [9.737, 5.264, 9.741], [2.689, 6.069, 2.409], [9.613, 8.033, 0.672], [2.721, 0.752, 8.732], [1.304, 7.301, 8.652], [5.304, 4.265, 3.202]], "Y": [[3.048, 8.133, 6.3], [5.263, 6.066, 0.539]]}}, "structure_relaxed_by_dft": {"cubic_cell_side_angstrom": 10.202, "positions_angstrom": {"Al": [[0.892, 8.203, 3.573], [9.288, 9.983, 5.212], [6.281, 8.984, 4.646], [4.91, 0.603, 7.036], [6.69, 3.089, 5.317], [7.758, 3.507, 2.339], [9.908, 1.724, 8.056], [3.204, 2.072, 2.269], [3.497, 0.02, 4.059], [6.668, 8.893, 9.545], [7.534, 0.639, 7.081], [3.324, 8.405, 0.03], [9.749, 7.075, 6.2], [5.445, 9.828, 1.64]], "O": [[4.133, 6.385, 6.2], [2.9, 7.577, 8.719], [6.01, 2.72, 9.623], [9.45, 6.392, 0.685], [10.132, 0.736, 4.046], [0.677, 3.157, 4.936], [4.736, 9.83, 5.33], [7.541, 9.924, 5.428], [0.784, 5.789, 8.85], [9.344, 0.568, 6.807], [6.444, 0.345, 0.338], [2.531, 1.478, 4.1], [8.473, 7.334, 7.348], [0.059, 8.498, 2.071], [4.029, 0.406, 2.405], [1.781, 4.848, 1.855], [3.507, 2.453, 0.614], [10.147, 3.314, 7.456], [6.526, 7.089, 9.104], [0.005, 3.877, 0.239], [1.214, 1.197, 8.677], [8.271, 8.714, 0.118], [8.174, 1.46, 8.752], [6.622, 2.918, 3.567], [3.285, 10.112, 7.402], [6.409, 4.728, 2.008], [8.349, 5.141, 8.898], [2.283, 9.038, 4.366], [8.325, 3.287, 5.652], [1.812, 6.71, 3.589], [9.854, 8.31, 4.902], [9.888, 5.436, 5.787], [6.556, 5.478, 7.023], [3.906, 1.956, 8.395], [3.044, 7.107, 1.191], [3.016, 10.074, 10.029], [4.336, 4.623, 9.566], [6.153, 1.802, 6.461], [1.007, 7.654, 7.07], [6.21, 9.122, 2.962], [6.318, 7.314, 5.106], [9.372, 4.078, 2.691], [5.672, 4.66, 4.854], [7.993, 2.347, 1.093], [4.258, 5.631, 2.754], [4.152, 3.187, 3.145], [6.24, 9.855, 7.944], [0.609, 8.281, 9.715], [1.218, 2.447, 2.35], [5.108, 8.487, 0.406]], "Si": [[5.629, 6.058, 5.808], [7.202, 1.739, 10.074], [4.41, 3.025, 9.631], [7.505, 6.278, 8.072], [0.975, 1.935, 3.967], [0.49, 3.877, 1.801], [9.798, 3.851, 5.979], [9.736, 5.264, 9.739], [2.683, 6.07, 2.424], [9.626, 8.041, 0.66], [2.727, 0.766, 8.732], [1.294, 7.294, 8.637], [5.3, 4.268, 3.21]], "Y": [[3.035, 8.132, 6.31], [5.252, 6.064, 0.572]]}}, "run_times": ["a learned potential's quench at 7 K/ps in LAMMPS, 4 melts to a run, 4 runs (398 to 403 atoms): 4,520 to 4,750 s each on 4 vCPUs (AMD EPYC).", "a learned potential's quench of 6 small cells in LAMMPS (79 atoms): 179 s on 4 vCPUs (AMD EPYC).", "r²SCAN relaxation, 6 runs (79 atoms): 18 to 70 s each on 16 vCPUs (AMD EPYC, Intel Xeon).", "r²SCAN single point, 6 runs (79 atoms): 5 to 17 s each on 16 vCPUs (AMD EPYC, Intel Xeon).", "HSE06 single point, 6 runs (79 atoms): 15 to 51 s each on 16 vCPUs (AMD EPYC, Intel Xeon)."]}